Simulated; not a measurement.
{"material": "P6₃mc CdSe(11-20) on I4₁/a SrMoO₄(112)", "family": "junctions of semiconductors and insulators", "design": {"substrate": "SrMoO4", "film": "CdSe", "fit": 1}, "method": "One abrupt interface between two stoichiometric slabs in vacuum, at 0 K, with the film strained to the substrate. Indices are on the axes of each space group's standard setting. Each crystal was relaxed beforehand in r²SCAN+rVV10 in VASP. The learned potential PET-MAD ranked its faces and endings, and with D3 chose the arrangement, and but for magnetic metals and some other magnets set the film's thinning and inner displacements and each slab's far face, which DFT holds as they are. r²SCAN+rVV10 in our DFT code (PAW, 480 eV, dipole correction) relaxed up to 6 Å on each side of the interface, and the same atoms of each slab alone, for up to three pairs of endings. The values are those of the pair with the highest work of separation less the cost of its two cuts, which is the potential's less what the bare slabs gain in DFT. Band edges are those of the unstrained bulk crystals in HSE06, plus any spin–orbit shift from r²SCAN in VASP, lined up by the atoms' potentials in each slab's middle, and followed to the interface along any field there.", "check_against_measurements": {"summary": "The valence offsets were compared with published measurements on 103 pairs, whatever face was measured, and the conduction offsets on 40, many of them derived from measured gaps. They were 0.91 and 0.93 eV off (root mean square). Half of the valence offsets were within 0.38 eV, but 19 missed by over 1 eV, and the worst by 3.9 eV. Sorted afterwards, those with a face that is said to be made neutral by a partly filled plane, or with a warning of a field, did no better than predicting no change, and those with a gap of over 6 eV were about 1.2 eV off. The work and the dipole are unchecked. About a fifth of the library was added after this comparison: most of its magnets, ordered alloys and semimetals, every crystal of over 24 atoms, and those with Pr, Nd or a noble gas.", "properties": {"valence offset": {"bar": "missed, with a mean error in a change of 0.92 eV, against a bar of 0.35 and 1.76 for predicting no change", "least_change_taken_as_resolved": "0.95 eV"}, "conduction offset": {"bar": "missed, with a mean error in a change of 0.70 eV, against a bar of 0.35 and 1.42 for predicting no change", "least_change_taken_as_resolved": "0.95 eV"}}}, "known_limit": "Our DFT code often warns that a k-mesh, which is shifted off Γ, lacks the crystal's symmetry. For 107 bulk crystals with that warning, the HSE06 gaps were within 0.1 eV of VASP's. Its effect on the slabs is untested.", "warnings": ["Nothing tests how far the two crystals would react in time, or whether this interface could be grown. Other faces, endings or oxygen contents can give very different values."], "caution": "Some of these results are doubtful; see the notes after them.", "substrate": {"formula": "SrMoO4", "space_group": "I4_1/a", "lattice_lengths_A": [5.392, 5.392, 11.893], "face": "(112)", "cells_in_the_ending": 1, "outer_planes_before_relaxing": "O, O₂ at 1.0 Å, Sr₂Mo₂O at 1.7 Å, O at 2.0 Å (the cut goes through a plane of O₂, and leaves it partly filled, with O)", "on_the_relaxed_bare_face": "each element's outermost atom lies at a depth of 0.0 Å for O, 1.7 Å for Mo and 1.7 Å for Sr", "hse06_gap_eV": 5.18, "r2scan_rvv10_gap_without_spin_orbit_coupling_eV": 4.1, "spin_orbit_coupling_included": true, "bare_ionisation_energy_eV": 8.28, "bare_electron_affinity_eV": 3.1}, "film": {"formula": "CdSe", "space_group": "P6_3mc", "lattice_lengths_A": [4.328, 4.328, 7.049], "face": "(11-20)", "cells_in_the_ending": 1, "outer_planes_before_relaxing": "Cd₂Se₂, Cd₂Se₂ at 2.2 Å", "on_the_relaxed_bare_face": "each element's outermost atom lies at a depth of 0.0 Å for Se and 0.7 Å for Cd", "note": "The lattice lengths are the unstrained crystal's, and the bare levels the strained film's.", "hse06_gap_eV": 1.46, "r2scan_rvv10_gap_without_spin_orbit_coupling_eV": 1.08, "spin_orbit_coupling_included": true, "bare_ionisation_energy_eV": 6.16, "bare_electron_affinity_eV": 4.7}, "fit": "1 cell of CdSe(11-20) on 1 of SrMoO₄(112), with [0001] along [11-1], in 53.9 Å² and 116 atoms; the film is strained by +1.7% and +0.2% in the plane and −0.9% along its normal", "values": {"valence_offset_eV": 2.38, "conduction_offset_eV": -1.34, "work_of_separation_J_per_m2": 0.53, "shortest_distance_across_A": 2.28, "interface_dipole_eV": 0.26, "alignment": "straddling (type I), with the lower conduction edge in CdSe and the higher valence edge in CdSe"}, "standard_errors": {}, "definitions": {"valence_offset_eV": "The film's valence edge less the substrate's.", "conduction_offset_eV": "The film's conduction edge less the substrate's.", "work_of_separation_J_per_m2": "The energy to part the interface into two relaxed slabs, with the film still strained.", "shortest_distance_across_A": "The shortest distance between an atom of the substrate and one of the film.", "interface_dipole_eV": "How far joining raises the film's levels against the substrate's, from where a common vacuum level puts them."}, "search": ["the learned potential PET-MAD, with D3's dispersion, relaxed 32 placings, and has a work of separation of 0.55 J/m² for this one", "SrMoO₄ ends, before relaxing and in one cell of its face, in O, O₂ at 1.0 Å, Sr₂Mo₂O at 1.7 Å, O at 2.0 Å (the cut goes through a plane of O₂, and leaves it partly filled, with O)", "CdSe ends, before relaxing and in one cell of its face, in Cd₂Se₂, Cd₂Se₂ at 2.2 Å"], "other_endings": [], "bonding": "shortest distance across 2.28 Å (Cd–O, the film's atom first); contacts within 1.17 times their covalent radii and 0.7 Å of both atoms' shortest: Cd–O 1.9 per nm² at 2.28 Å, Se–Sr 3.7 per nm² at 3.13–3.14 Å", "structure": {"cell_A": [[7.064, 0.0, 0.0], [0.0, 7.625, 0.0], [0.0, 0.0, 56.0]], "symbols": "O O O O Sr Sr Mo Mo O O O O O O O O Sr Sr Mo Mo O O O O O O O O Sr Sr Mo Mo O O O O O O O O Sr Sr Mo Mo O O O O O O O O Sr Sr Mo Mo O O O O O O O O Sr Sr Mo Mo O O O O Cd Cd Se Se Cd Cd Se Se Cd Cd Se Se Cd Cd Se Se Cd Cd Se Se Cd Cd Se Se Cd Cd Se Se Cd Cd Se Se Cd Cd Se Se Cd Cd Se Se Cd Cd Se Se", "substrate_atoms": 72, "positions_from_the_learned_potential_A": [[0.52, 5.96, 6.82], [4.36, 6.23, 7.66], [2.21, 0.47, 7.89], [4.84, 1.51, 8.13], [0.23, 1.75, 8.62], [3.95, 3.9, 8.57], [0.32, 5.65, 8.48], [3.81, 0.07, 8.46], [6.39, 4.14, 8.6], [1.91, 5.22, 9.17], [6.71, 7.09, 9.31], [2.4, 2.35, 9.97], [3.79, 7.34, 10.22], [6.49, 2.35, 10.89], [4.32, 4.21, 11.03], [6.93, 5.22, 11.49], [2.37, 5.75, 11.68], [5.88, 7.59, 11.7], [2.37, 1.93, 11.69], [5.9, 3.8, 11.72], [1.34, 0.49, 11.89], [3.97, 1.57, 12.39], [1.73, 3.34, 12.55], [4.47, 6.08, 13.18], [5.85, 3.45, 13.45], [1.52, 6.19, 14.09], [6.35, 0.36, 14.24], [1.91, 1.44, 14.7], [4.42, 1.91, 14.92], [0.89, 3.81, 14.92], [4.42, 5.72, 14.92], [0.89, 0.0, 14.92], [3.4, 4.28, 15.15], [6.02, 5.36, 15.6], [3.79, 7.16, 15.76], [6.53, 2.27, 16.39], [0.84, 7.26, 16.66], [3.58, 2.37, 17.3], [1.35, 4.17, 17.45], [3.97, 5.25, 17.91], [6.48, 5.72, 18.13], [2.95, 0.0, 18.13], [6.48, 1.91, 18.13], [2.95, 3.81, 18.13], [5.46, 0.47, 18.36], [1.02, 1.55, 18.81], [5.85, 3.34, 18.97], [1.52, 6.08, 19.6], [2.9, 3.45, 19.87], [5.64, 6.2, 20.53], [3.4, 0.34, 20.67], [6.02, 1.42, 21.18], [1.48, 1.94, 21.33], [5.0, 3.8, 21.35], [1.47, 5.73, 21.34], [4.99, 7.62, 21.38], [0.45, 4.31, 21.58], [3.06, 5.32, 22.02], [0.9, 7.19, 22.17], [3.58, 2.19, 22.78], [4.96, 7.21, 23.12], [0.66, 2.44, 23.78], [5.48, 4.3, 23.88], [0.98, 5.36, 24.38], [3.44, 5.61, 24.51], [0.07, 0.15, 24.47], [3.58, 1.84, 24.54], [7.06, 3.89, 24.58], [2.61, 0.37, 24.95], [5.21, 1.58, 25.14], [2.93, 3.25, 25.33], [6.89, 3.72, 26.31], [6.3, 5.74, 48.48], [2.77, 7.42, 48.48], [3.88, 5.21, 49.18], [0.35, 0.32, 49.18], [6.63, 1.5, 46.97], [3.11, 4.03, 46.97], [3.95, 1.5, 46.88], [0.42, 4.03, 46.88], [6.63, 5.32, 44.72], [3.1, 0.21, 44.72], [3.97, 5.32, 44.78], [0.44, 0.21, 44.78], [6.66, 1.5, 42.62], [3.13, 4.03, 42.62], [4.0, 1.52, 42.62], [0.47, 4.02, 42.62], [6.66, 5.32, 40.48], [3.13, 0.22, 40.48], [4.0, 5.33, 40.48], [0.47, 0.2, 40.48], [6.66, 1.5, 38.33], [3.13, 4.03, 38.33], [4.0, 1.52, 38.33], [0.47, 4.02, 38.33], [6.66, 5.32, 36.19], [3.13, 0.22, 36.19], [4.0, 5.33, 36.19], [0.47, 0.2, 36.19], [6.66, 1.5, 34.05], [3.13, 4.03, 34.05], [4.0, 1.52, 34.05], [0.47, 4.02, 34.05], [6.63, 5.32, 31.94], [3.11, 0.24, 31.92], [3.97, 5.35, 31.9], [0.45, 0.18, 31.91], [6.61, 1.39, 29.71], [3.09, 4.1, 29.71], [3.96, 1.58, 29.79], [0.46, 3.88, 29.91], [6.56, 5.28, 27.95], [2.87, 7.61, 28.05], [3.97, 5.34, 27.59], [0.35, 0.1, 27.59]], "relaxed_positions_A": [[0.52, 5.96, 6.82], [4.36, 6.23, 7.66], [2.21, 0.47, 7.89], [4.84, 1.51, 8.13], [0.23, 1.75, 8.62], [3.95, 3.9, 8.57], [0.32, 5.65, 8.48], [3.81, 0.07, 8.46], [6.39, 4.14, 8.6], [1.91, 5.22, 9.17], [6.71, 7.09, 9.31], [2.4, 2.35, 9.97], [3.79, 7.34, 10.22], [6.49, 2.35, 10.89], [4.32, 4.21, 11.03], [6.93, 5.22, 11.49], [2.37, 5.75, 11.68], [5.88, 7.59, 11.7], [2.37, 1.93, 11.69], [5.9, 3.8, 11.72], [1.34, 0.49, 11.89], [3.97, 1.57, 12.39], [1.73, 3.34, 12.55], [4.47, 6.08, 13.18], [5.85, 3.45, 13.45], [1.52, 6.19, 14.09], [6.35, 0.36, 14.24], [1.91, 1.44, 14.7], [4.42, 1.91, 14.92], [0.89, 3.81, 14.92], [4.42, 5.72, 14.92], [0.89, 0.0, 14.92], [3.4, 4.28, 15.15], [6.02, 5.36, 15.6], [3.79, 7.16, 15.76], [6.53, 2.27, 16.39], [0.84, 7.26, 16.66], [3.58, 2.37, 17.3], [1.35, 4.17, 17.45], [3.97, 5.25, 17.91], [6.48, 5.72, 18.13], [2.95, 0.0, 18.13], [6.48, 1.91, 18.13], [2.95, 3.81, 18.13], [5.46, 0.47, 18.36], [1.02, 1.55, 18.81], [5.85, 3.34, 18.97], [1.52, 6.08, 19.6], [2.9, 3.45, 19.87], [5.64, 6.2, 20.53], [3.4, 0.33, 20.66], [6.02, 1.42, 21.16], [1.48, 1.94, 21.34], [5.0, 3.8, 21.36], [1.47, 5.73, 21.34], [4.99, 7.62, 21.37], [0.44, 4.31, 21.57], [3.06, 5.33, 22.01], [0.88, 7.19, 22.17], [3.58, 2.2, 22.77], [4.95, 7.22, 23.1], [0.64, 2.43, 23.76], [5.48, 4.31, 23.89], [0.99, 5.36, 24.35], [3.43, 5.62, 24.5], [0.06, 0.14, 24.47], [3.58, 1.84, 24.52], [7.06, 3.89, 24.57], [2.61, 0.38, 24.92], [5.21, 1.59, 25.13], [2.91, 3.25, 25.32], [6.91, 3.73, 26.3], [6.3, 5.73, 48.48], [2.77, 7.41, 48.48], [3.88, 5.2, 49.18], [0.35, 0.31, 49.18], [6.64, 1.49, 46.97], [3.11, 4.03, 46.97], [3.95, 1.49, 46.88], [0.43, 4.02, 46.88], [6.63, 5.32, 44.72], [3.1, 0.2, 44.72], [3.97, 5.32, 44.78], [0.44, 0.21, 44.78], [6.67, 1.5, 42.62], [3.13, 4.03, 42.62], [4.01, 1.51, 42.62], [0.47, 4.01, 42.62], [6.67, 5.31, 40.48], [3.13, 0.21, 40.48], [4.01, 5.32, 40.48], [0.47, 0.2, 40.48], [6.67, 1.5, 38.34], [3.13, 4.03, 38.33], [4.01, 1.51, 38.33], [0.47, 4.01, 38.34], [6.67, 5.31, 36.19], [3.13, 0.21, 36.19], [4.01, 5.32, 36.19], [0.47, 0.2, 36.19], [6.67, 1.5, 34.05], [3.13, 4.03, 34.05], [4.01, 1.51, 34.05], [0.47, 4.01, 34.05], [6.62, 5.31, 31.95], [3.11, 0.23, 31.92], [3.97, 5.35, 31.9], [0.45, 0.18, 31.91], [6.62, 1.38, 29.7], [3.1, 4.1, 29.71], [3.98, 1.58, 29.78], [0.48, 3.87, 29.92], [6.57, 5.26, 27.97], [2.89, 7.62, 28.05], [3.98, 5.35, 27.58], [0.36, 0.08, 27.59]], "largest_force_eV_per_A": 0.046}, "notes_on_the_results": {"warnings": ["SrMoO₄'s bare levels, and so the dipole, are those of its partly filled plane, and may be far from a real surface's. So may the line-up, where the crystals hardly bond."]}, "run_times": ["structure search with the learned potential PET-MAD and D3 (116 atoms): 253 s on 16 vCPUs (AMD EPYC).", "r²SCAN+rVV10 potentials and edges of a bulk crystal in our DFT code, 2 runs (4 to 12 atoms): 6 to 10 s each on 16 vCPUs (AMD EPYC, Intel Xeon).", "HSE06 band edges of a bulk crystal in our DFT code, 2 runs (4 to 12 atoms): 11 to 26 s each on 16 vCPUs (AMD EPYC, Intel Xeon).", "r²SCAN+rVV10 relaxation of a slab in our DFT code, 3 runs (44 to 116 atoms): 61 to 201 s each on 16 vCPUs (AMD EPYC, Intel Xeon).", "r²SCAN+rVV10 single point of a slab in our DFT code, 3 runs (44 to 116 atoms): 55 to 214 s each on 16 vCPUs (AMD EPYC, Intel Xeon)."]}